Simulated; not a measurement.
{"formula": "MgTe2F10", "space_group": "Ibam", "property": "phonon spectrum", "method": {"name": "harmonic phonons by finite displacements in r²SCAN+rVV10", "program": "Our DFT code for the forces and phonopy 4.13 for the interpolation, with our own scripts for the force constants and sums", "known_error": "In our tests of r²SCAN, 11 of 136 crystals with a measured structure had an imaginary mode, and in 7 crystals whose lowest mode was at 20i to 73i cm⁻¹, VASP's lay within 9 cm⁻¹ of it."}, "notes": ["The force constants are from frozen waves at 5 distinct wavevectors, on a superlattice that is at least 8 Å across.", "The LO–TO splitting is from Born charges and ε∞ found by perturbation theory in our DFT code with r²SCAN.", "The optical frequencies at Γ are without the shift of the longitudinal modes.", "The zone's boundary is listed only where a wave doubles the cell.", "The dispersion's lines are in the reciprocal axes of the conventional cell, and run from Γ up to the wave that doubles the primitive cell. A point with * is interpolated, which is least sure for the lowest branches, and can make a real mode imaginary. At ζ = 0 the longitudinal modes have their shift for that direction. On a superlattice under 10 Å across, a low mode with * can be off by half or more, as one was in our test of HfVGe.", "A negative frequency is an imaginary one.", "Wavevectors q are in the reciprocal axes of the conventional cell. After ≡ comes the shortest equivalent one.", "The values leave out spin–orbit coupling.", "The remaining notes are on the crystal's structure and ground state.", "The gap of a halide in r²SCAN+rVV10 is typically 25 to 35% too narrow, by our tests."], "caution": "Some of these results are doubtful; see the notes after them.", "structure": {"cell": {"a": 4.365, "b": 17.076, "c": 9.415}, "sites": [["Mg", "4a", 0, 0, 0.25], ["Te", "8j", 0.0717, 0.3521, 0], ["F", "8j", 0.2245, 0.5674, 0], ["F", "16k", 0.2052, 0.3075, 0.364], ["F", "16k", 0.2354, 0.429, 0.1554]], "relaxed_in": "r²SCAN+rVV10", "starting_structure": "a guess, made by putting other elements into another crystal's structure, and relaxing or resizing it with learned potentials"}, "values": {"has_imaginary_modes": true, "most_imaginary_frequency_cm-1": -66, "most_imaginary_at": "q = (1/2, 1/2, 0)", "highest_frequency_cm-1": 673, "optical_frequencies_at_gamma_cm-1": [25, 30, 37, 49, 56, 63, 68, 72, 81, 82, 82, 82, 88, 104, 111, 113, 118, 128, 138, 140, 148, 149, 161, 175, 183, 186, 190, 192, 199, 201, 211, 218, 227, 228, 241, 245, 249, 252, 254, 279, 282, 286, 286, 292, 301, 313, 316, 319, 321, 334, 334, 341, 352, 352, 362, 460, 474, 493, 506, 514, 514, 516, 525, 548, 549, 556, 558, 567, 584, 587, 601, 630, 632, 636, 643], "highest_longitudinal_frequency_at_gamma_cm-1": 673, "frequencies_at_zone_boundary_cm-1": {"q = (1/2, 1/2, 0)": [-66, 14, 16, 32, 58, 63, 64, 68, 70, 73, 76, 80, 83, 85, 95, 96, 107, 114, 121, 125, 136, 137, 141, 145, 148, 154, 168, 177, 177, 183, 191, 194, 197, 198, 199, 208, 226, 240, 250, 250, 264, 271, 279, 282, 289, 297, 298, 301, 312, 326, 333, 334, 338, 339, 341, 343, 375, 383, 460, 479, 495, 495, 505, 512, 519, 525, 545, 550, 559, 562, 566, 566, 571, 572, 640, 645, 649, 652], "q = (1/2, 0, 1/2)": [-35, -35, 36, 36, 61, 61, 62, 62, 74, 74, 81, 81, 86, 86, 97, 97, 111, 111, 122, 122, 131, 131, 142, 142, 146, 146, 174, 174, 185, 185, 188, 188, 198, 198, 200, 200, 242, 242, 244, 244, 266, 266, 276, 276, 291, 291, 311, 311, 325, 325, 329, 329, 337, 337, 342, 342, 379, 379, 464, 464, 499, 499, 515, 515, 518, 518, 552, 552, 556, 556, 567, 567, 571, 571, 646, 646, 647, 647], "q = (0, 0, 1) ≡ (0, 1, 0)": [-21, 11, 20, 38, 39, 54, 55, 61, 62, 71, 76, 77, 79, 81, 87, 89, 98, 100, 111, 117, 130, 135, 138, 146, 152, 158, 174, 178, 189, 191, 192, 204, 205, 207, 226, 226, 235, 242, 249, 249, 253, 254, 278, 283, 287, 293, 294, 298, 306, 316, 318, 325, 337, 342, 344, 352, 355, 358, 456, 497, 498, 500, 505, 506, 525, 545, 550, 561, 562, 565, 580, 586, 589, 605, 630, 635, 644, 673], "q = (0, 1/2, 1/2)": [21, 21, 31, 31, 38, 38, 57, 57, 64, 64, 74, 74, 93, 93, 100, 100, 110, 110, 114, 114, 122, 122, 132, 132, 147, 147, 175, 175, 197, 197, 205, 205, 211, 211, 211, 211, 235, 235, 249, 249, 265, 265, 272, 272, 292, 292, 303, 303, 306, 306, 327, 327, 339, 339, 347, 347, 356, 356, 482, 482, 503, 503, 516, 516, 525, 525, 551, 551, 565, 565, 587, 587, 603, 603, 634, 634, 643, 643]}, "dispersion_cm-1": {"(ζ, 0, 0)": {"ζ = 0": [0, 0, 0, 25, 30, 37, 49, 56, 63, 68, 74, 81, 82, 82, 88, 90, 104, 111, 113, 118, 128, 138, 140, 148, 149, 161, 175, 183, 186, 190, 192, 199, 201, 211, 218, 227, 228, 241, 249, 252, 254, 256, 279, 282, 286, 286, 292, 301, 315, 319, 321, 329, 334, 341, 345, 351, 352, 362, 460, 474, 493, 506, 514, 516, 525, 548, 549, 556, 557, 567, 584, 587, 597, 601, 630, 632, 643, 652], "ζ = 1/2*": [-66, 10, 15, 31, 62, 63, 63, 69, 70, 71, 78, 80, 81, 85, 93, 96, 108, 114, 121, 125, 137, 137, 141, 145, 148, 154, 168, 177, 177, 183, 191, 193, 196, 198, 199, 208, 226, 240, 249, 251, 264, 271, 276, 283, 289, 297, 298, 301, 312, 325, 334, 334, 338, 338, 341, 343, 375, 383, 460, 479, 494, 497, 505, 515, 516, 525, 547, 548, 559, 563, 566, 567, 568, 573, 640, 645, 648, 652], "ζ = 1": [-21, 11, 20, 38, 39, 54, 55, 61, 62, 71, 76, 77, 79, 81, 87, 89, 98, 100, 111, 117, 130, 135, 138, 146, 152, 158, 174, 178, 189, 191, 192, 204, 205, 207, 226, 226, 235, 242, 249, 249, 253, 254, 278, 283, 287, 293, 294, 298, 306, 316, 318, 325, 337, 342, 344, 352, 355, 358, 456, 497, 498, 500, 505, 506, 525, 545, 550, 561, 562, 565, 580, 586, 589, 605, 630, 635, 644, 673]}, "(0, ζ, 0)": {"ζ = 0": [0, 0, 0, 25, 30, 37, 49, 56, 63, 68, 72, 81, 82, 82, 85, 88, 104, 111, 113, 118, 128, 138, 141, 148, 149, 161, 175, 183, 186, 190, 192, 199, 206, 211, 218, 227, 241, 243, 245, 249, 252, 254, 279, 282, 286, 286, 292, 301, 313, 315, 319, 334, 334, 341, 344, 351, 356, 362, 460, 474, 493, 506, 514, 514, 525, 548, 549, 556, 558, 565, 584, 587, 591, 601, 630, 636, 643, 673], "ζ = 1/2*": [-18, 2, 23, 33, 33, 40, 59, 59, 63, 64, 68, 77, 84, 85, 89, 93, 95, 108, 114, 114, 128, 138, 138, 147, 150, 160, 174, 182, 187, 189, 191, 202, 207, 207, 222, 227, 239, 243, 248, 249, 250, 254, 279, 282, 285, 292, 293, 300, 310, 316, 319, 327, 337, 342, 343, 352, 356, 360, 458, 481, 495, 506, 509, 512, 525, 547, 550, 559, 560, 565, 584, 585, 590, 602, 630, 635, 643, 673], "ζ = 5/6*": [-21, 10, 21, 37, 40, 50, 55, 61, 63, 69, 71, 79, 80, 83, 87, 89, 98, 101, 112, 116, 130, 135, 138, 146, 152, 158, 174, 179, 189, 191, 192, 204, 205, 207, 225, 227, 236, 242, 249, 249, 252, 254, 278, 283, 286, 293, 294, 299, 306, 316, 318, 325, 337, 342, 344, 352, 355, 359, 457, 493, 497, 505, 505, 506, 525, 546, 550, 561, 562, 565, 581, 586, 589, 604, 630, 635, 644, 673], "ζ = 1": [-21, 11, 20, 38, 39, 54, 55, 61, 62, 71, 76, 77, 79, 81, 87, 89, 98, 100, 111, 117, 130, 135, 138, 146, 152, 158, 174, 178, 189, 191, 192, 204, 205, 207, 226, 226, 235, 242, 249, 249, 253, 254, 278, 283, 287, 293, 294, 298, 306, 316, 318, 325, 337, 342, 344, 352, 355, 358, 456, 497, 498, 500, 505, 506, 525, 545, 550, 561, 562, 565, 580, 586, 589, 605, 630, 635, 644, 673]}, "(0, 0, ζ)": {"ζ = 0": [0, 0, 0, 25, 30, 37, 56, 63, 65, 68, 72, 81, 82, 82, 82, 88, 106, 111, 113, 118, 128, 138, 140, 149, 161, 169, 175, 183, 186, 190, 194, 199, 201, 211, 218, 227, 228, 241, 245, 250, 252, 254, 279, 282, 286, 286, 292, 301, 313, 315, 321, 334, 334, 340, 341, 351, 352, 362, 474, 493, 506, 514, 514, 516, 523, 525, 549, 556, 558, 567, 584, 587, 601, 616, 630, 632, 636, 643], "ζ = 1/2*": [22, 24, 24, 35, 38, 38, 57, 61, 61, 64, 73, 75, 94, 94, 99, 102, 105, 105, 115, 118, 123, 125, 130, 133, 146, 148, 168, 183, 197, 198, 202, 208, 210, 210, 212, 212, 232, 235, 249, 249, 262, 268, 272, 273, 294, 294, 295, 306, 307, 307, 324, 329, 339, 340, 347, 347, 355, 356, 471, 497, 505, 508, 511, 517, 518, 526, 550, 551, 562, 568, 583, 593, 595, 610, 633, 635, 635, 647], "ζ = 1": [-21, 11, 20, 38, 39, 54, 55, 61, 62, 71, 76, 77, 79, 81, 87, 89, 98, 100, 111, 117, 130, 135, 138, 146, 152, 158, 174, 178, 189, 191, 192, 204, 205, 207, 226, 226, 235, 242, 249, 249, 253, 254, 278, 283, 287, 293, 294, 298, 306, 316, 318, 325, 337, 342, 344, 352, 355, 358, 456, 497, 498, 500, 505, 506, 525, 545, 550, 561, 562, 565, 580, 586, 589, 605, 630, 635, 644, 673]}}, "density_of_states": {"bin_width_cm-1": 40, "percent_of_modes": [4, 9, 10, 8, 9, 6, 8, 7, 10, 1, 0, 2, 6, 6, 6, 3, 3], "percent_imaginary": 1.5}, "mean_frequency_cm-1": null, "zero_point_energy_meV_per_atom": null, "vibrational_entropy_J_per_K_mol_atoms": null, "isochoric_heat_capacity_J_per_K_mol_atoms": null}, "ground_state": {"method": "r²SCAN+rVV10", "program": "our DFT code", "energy_above_hull_meV_per_atom": 55, "magnetic_order": "none"}, "notes_on_the_results": {"notes": ["There are imaginary modes at 3 of the 5 wavevectors that were calculated. The lowest calculated mode is 66i cm⁻¹ at q = (1/2, 1/2, 0). It has 42% of its kinetic energy on F, 33% on Te and 25% on Mg, and moves the atoms mostly along c. Mg moves furthest. So the crystal would distort at 0 K, unless zero-point motion prevents it. Heat can make such a structure stable, which harmonic phonons can't show.", "The sums over the modes don't count as values, since they need every mode to be real. With every imaginary mode, which is 1.5% of all, taken as a real one of the same size, the sums over the zone give a mean frequency of 282 cm⁻¹, a zero-point energy of 52.4 meV per atom, and at 298 K an entropy of 27.1 and a heat capacity of 20.7 J/(K·mol of atoms). The lowest gap in the spectrum runs from 383 to 456 cm⁻¹.", "The remaining notes are on the crystal's structure and ground state.", "The crystal's relaxation began in space group C2/c with 26 atoms in the primitive cell, and ended within 0.03 Å of the higher symmetry of space group Ibam."]}, "run_times": {"this_property": ["Our DFT code, r²SCAN+rVV10 single point, 96 runs: from 11 s (26 atoms, 64 k-points) to 85 s (52 atoms, 32 k-points) on 16 vCPUs, summing to 54 min.", "Our DFT code, r²SCAN DFPT permittivity and Born charges with their ground state (26 atoms, 36 k-points, further k-points of its own for the field's response): 32 s on 16 vCPUs (AMD EPYC).", "phonopy, phonon spectrum and thermal properties from given force constants (26 atoms): 12 s on 4 vCPUs (AMD EPYC).", "phonopy, phonon density of states from given force constants (26 atoms): 5 s on 4 vCPUs (AMD EPYC).", "phonopy, phonon dispersion from given force constants (26 atoms): 2 s on 4 vCPUs (AMD EPYC).", "Together these used 15 vCPU-hours."]}}